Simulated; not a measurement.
{"formula": "Ag2PoSe3", "space_group": "C2/c", "property": "plasma frequency and Fermi velocity", "method": {"name": "r²SCAN+rVV10", "program": "The DFT code and BoltzTraP2 26.3.1", "known_error": "In our tests on 28 metals, its plasma frequencies missed the measured ones by 13% in the median and were mostly too high, most of all in the magnets Fe and FeSn, at 1.7 and 2.6 times the measured."}, "notes": ["BoltzTraP2 interpolated the bands from 4928 irreducible k-points. The sums over the Fermi surface are at 300 K, without spin–orbit coupling. The plasma frequency is Drude's, unscreened. All electrons are taken to have one mean free path λ, which isn't calculated. Correlations that make electrons heavier are left out.", "The remaining notes are on the crystal's structure and ground state.", "Nearly all the compounds of Po from which the hull is built are copies of like elements' compounds, so a missing competing phase is likelier than usual.", "r²SCAN+rVV10 puts Cu's and Ag's filled d levels too high, so such a compound's gap is typically 0.6 to 1.1 eV too narrow, and can close."], "structure": {"cell": {"a": 6.948, "b": 12.079, "c": 7.045, "beta": 109.69}, "sites": [["Ag", "4e", 0, 0.2457, 0.25], ["Ag", "4e", 0, 0.5883, 0.25], ["Po", "4e", 0, 0.9224, 0.25], ["Se", "4c", 0.25, 0.25, 0], ["Se", "8f", 0.239, 0.4151, 0.4908]], "relaxed_in": "r²SCAN+rVV10", "starting_structure": "a guess, made by putting other elements into another crystal's structure, with its cell estimated from like compounds, by learned potentials and a fit to DFT's volumes"}, "values": {"plasma_frequency_eV": 1.57, "rms_fermi_velocity_1e5_m_per_s": 3.94, "resistivity_times_mean_free_path_1e-16_ohm_m2": 84.8, "lowest_plasma_frequency_eV": 0.9, "highest_plasma_frequency_eV": 1.92, "resistivity_times_mean_free_path_along_best_axis_1e-16_ohm_m2": 58.6, "resistivity_times_mean_free_path_along_worst_axis_1e-16_ohm_m2": 213}, "ground_state": {"method": "r²SCAN+rVV10", "program": "dft", "energy_above_hull_meV_per_atom": 0, "magnetic_order": "none"}, "notes_on_the_results": {"notes": ["The plasma frequency is 1.92 eV at 7° from [101], 1.69 along b and 0.90 at 8° from [10−1], with a root mean square of 1.57. On their own k-mesh, these sums have 0.14 states per eV and atom at the Fermi level.", "The resistivity times λ is 58.6 × 10⁻¹⁶ Ω m² at 6° from [101], 73.5 along b and 213 at 7° from [10−1], with a harmonic mean of 84.8.", "The remaining notes are on the crystal's structure and ground state.", "The crystal's relaxation began in space group Cc with 12 atoms in the primitive cell, and ended within 0.03 Å of the higher symmetry of space group C2/c.", "Spin–orbit coupling takes the ground state's density of states at the Fermi level from 0.14 to 0.18 per eV per atom."]}, "run_times": {"this_property": ["r²SCAN+rVV10 single point with band energies, 14 runs (12 atoms, 180 k-points): from 57 s (bands at 88 k-points) to 6.6 min (bands at 985 k-points) on 16 vCPUs (Intel Xeon), summing to 50 min.", "BoltzTraP2, band interpolation and Boltzmann transport, 4 runs (12 atoms): from 3 s (4 bands, 88 irreducible k-points) to 12 s (5 bands, 1,642 irreducible k-points) on 4 vCPUs (AMD EPYC), summing to 21 s.", "BoltzTraP2, band interpolation and Boltzmann transport (12 atoms, 5 bands, 4,928 irreducible k-points): 64 s on 32 vCPUs (AMD EPYC).", "Together these used 14 vCPU-hours."]}}